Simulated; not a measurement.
{"series": "Local modes of Mg_C–C_i in diamond, by charge", "what_changes": "the charge", "about": "These values are gathered from the members' own records, and the series may have further members that aren't given here. A pair of members is compared in the methods that have both. The methods disagree on it if two put it in opposite orders, each by more than any stated margin, and it's otherwise too close to tell if one is within that margin. Signs are counted likewise. A percentage is null where the mean size is within the margin. Agreement between methods doesn't show that they're right.", "quantities": [{"quantity": "the harmonic wavenumber of the highest local vibrational mode of the defect's light atoms and their neighbours, in cm⁻¹", "methods_and_checks": ["Plane-wave PAW DFT in VASP, by finite displacements, in cells of 64 to 224 sites. Each method relaxes the defect itself, on one fixed lattice. A mode counts as local only outside the host's phonon bands, so a defect with none may still vibrate faster than one whose mode lies in a gap between them. Another method's value is for the mode that is highest in r²SCAN, though it may not be that method's own highest. It's r²SCAN's value times their ratio, which may be from a smaller cell or fewer k-points. A small v is a vacancy. For modes of heavier atoms, r²SCAN passed a check against 45 measured lines in semiconductors, with none in an oxide. It found no mode for one. Its harmonic values of the rest were 2.0% off on average and 9% at worst, and its changes between defects in one host were 8% off, with the right sign in 269 of the 270 that were over 3%. HSE06 was about 2% off, and PBEsol and RPBE 3 to 4% too low."], "members": [{"member": "-2", "note": "In r²SCAN it lies 21% above the host's phonon bands. It's mostly a motion of the atoms about the light ones. The defect has another mode, which lies higher and above the bands, but has no value here.", "r²SCAN": 1633.0, "HSE06": 1646.0, "PBEsol": 1600.0, "RPBE": 1605.0}, {"member": "-1", "note": "In r²SCAN it lies 40% above the host's phonon bands. It's mostly a motion of the atoms about the light ones.", "r²SCAN": 1888.0, "HSE06": 1896.0, "PBEsol": 1853.0, "RPBE": 1860.0}], "agreement": {"margin": 10.0, "all methods": {"on_each_member's_sign": {"agree": 2, "disagree": 0}, "on_each_pair's_order": {"agree": 1, "disagree": 0}}, "HSE06 against r²SCAN": {"on_each_member's_sign": {"agree": 2, "disagree": 0}, "on_each_pair's_order": {"agree": 1, "disagree": 0}, "mean_difference": 10.5, "mean_absolute_difference_as_percent_of_the_mean_size": 0.6, "mean_absolute_difference_in_changes_between_members_as_percent_of_their_mean_size": 2.0}, "PBEsol against r²SCAN": {"on_each_member's_sign": {"agree": 2, "disagree": 0}, "on_each_pair's_order": {"agree": 1, "disagree": 0}, "mean_difference": -34.0, "mean_absolute_difference_as_percent_of_the_mean_size": 1.9, "mean_absolute_difference_in_changes_between_members_as_percent_of_their_mean_size": 0.8}, "RPBE against r²SCAN": {"on_each_member's_sign": {"agree": 2, "disagree": 0}, "on_each_pair's_order": {"agree": 1, "disagree": 0}, "mean_difference": -28.0, "mean_absolute_difference_as_percent_of_the_mean_size": 1.6, "mean_absolute_difference_in_changes_between_members_as_percent_of_their_mean_size": 0.0}}}]}